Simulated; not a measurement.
{"reaction": "WOCl4 + CH3OH → WO(CH3O)Cl3 + HCl", "what": "Protolysis in the gas: the CH3O of CH3OH takes the place of Cl on W, and that leaves with its H.", "about": "One reaction of two uncharged molecules in the gas. The first is a precursor for atomic layer or chemical vapour deposition, a fragment of one or the product of its earlier exchanges, and the other a co-reactant, etchant, by-product or radical that it may meet. Such reactions run where doses overlap, and are only analogues of those on a surface. The reaction was listed by rule, so the same pair may react faster in another way, and its molecules may never have been made. Each is taken as a monomer, though some, such as BH3 and many of Al's, dimerise. Formulas show which atoms are joined, and no multiple bonds.", "method": {"program": "PySCF 2.15.1, in Gaussian basis sets with density fitting. Elements beyond Kr have scalar-relativistic core potentials, and lighter ones no relativity.", "search": "The learned potential OrbMol-v2 searched each molecule's shapes, conformers and spins. It sought the path from random guesses with the bonds half made, and by drawing the free molecules together, and followed each saddle down on both sides. Isomers of one complex are taken to interconvert freely.", "structures": "The lowest few forms of each molecule and the lowest path's saddles were relaxed in ωB97X-D3(BJ), in def2-TZVP with def2-SVP on C and H. So were that path's intermediates, and the reactants' complex and the deepest one where the potential binds them by over 34 kJ/mol, in one whole spin. That functional also gave the harmonic vibrations (by finite differences), the dipoles, the Mayer bond orders and the Hirshfeld charges, whose free atoms are spherical, spin-restricted Hartree–Fock ones.", "energies": "Single points on those structures in def2-TZVPD, with no counterpoise correction. ωB97M-V is the main method, and each molecule has the spin that is lowest in it. Open shells are unrestricted, and so is a singlet saddle, pair's complex or molecule with a partly filled d shell, where ωB97X-D3(BJ) finds that lower. Those states were tested for stability only in that functional, from which the others start. The d⁰ molecules of Cr, Ru and Os were tested too, unless a doubt says otherwise, but are taken as open shells only where all four functionals prefer that by 8 kJ/mol or more, since exact exchange favours it. Other singlet molecules are restricted and untested. r²SCAN has no exact exchange, and usually puts barriers too low. Spin–orbit coupling is left out, but for the levels of free O, OH and halogen atoms, which are from separate first-order PBE0 runs in our DFT code.", "CCSD(T)": "On restricted Hartree–Fock orbitals with a frozen core, in def2-TZVPP, plus MP2's change on going to def2-QZVPP. It isn't extrapolated to a complete basis. Transition metals' outer s and p shells, and the d shells of Ga to Br and In to I, are correlated in these valence bases with no counterpoise correction, which overbinds their saddles and complexes (by up to 26 kJ/mol, or 39%, in a few tests in MP2).", "thermal_terms": "Ideal gases at 1 bar, of rigid rotors with unscaled harmonic vibrations, each in one conformer. The entropy of modes under about 100 cm⁻¹ is damped by Grimme's formula. All the methods share these terms.", "rates": "Transition-state theory from the free reactants over each saddle, with Eckart's tunnelling. That is in series with their meeting, as hard spheres 5 Å across, and with the products' parting, by detailed balance with such a meeting (or for a single product, with its falling apart at kT/h). They're forward rates, in the limit of high pressure, with any complex in a steady state. An error of 10 kJ/mol changes one eightfold at 300 °C. The shared entropies' error can be tenfold too, and isn't in the spread."}, "known_errors": ["Against measurements on small molecules, ωB97M-V missed three of our five marks. Its reaction enthalpies are off by 7 kJ/mol on average (8%) in 27 cases with no transition metal, which passed, and by 20 (24%) in 14 with one, which missed. Its 16 rates of abstraction are off threefold on average, which passed. Its 12 other rates are off twentyfold, and their changes between like cases by 106%, which missed. The worst are its only two of transition metals: Ti(NMe2)4 with NH3 is ten million times too slow, for no known reason, and Fe(CO)4 with H2, which changes spin, 20,000 times too fast. Its 20 activation energies are off by 7 kJ/mol (42%), which missed. In that order CCSD(T), which lacks that Ti case, is off by 6%, 16%, elevenfold, eightfold and 21%. Four more cases have no calculated rate. Nearly all the rates are of silanes and germanes, and none is of Mo, W, Ru, Rh or Ir, nor of an exchange between centres, a silylation, an addition to an oxo or a transfer of O.", "In 47 random cases with a rate, most of them small, a separate search from other random starts gave one over ten times higher in 1 (2%), by 300,000 times, and over ten times lower in 2.", "DFT refines only the potential's lowest saddle for a stage, unless that fails. "], "molecules": {"WOCl4": {"spin": "singlet", "reacting_bonds": ["W–Cl 2.28 Å, order 1.10"], "charges_e": ["W +0.69"], "dipole_D": 0.46, "symmetry_number": 4}, "CH3OH": {"spin": "singlet", "reacting_bonds": ["H–O 0.96 Å, order 0.98"], "dipole_D": 1.78, "symmetry_number": 1}, "WO(CH3O)Cl3": {"spin": "singlet", "reacting_bonds": ["W–O 1.84 Å, order 1.21"], "charges_e": ["W +0.73"], "dipole_D": 3.78, "symmetry_number": 1}, "HCl": {"spin": "singlet", "reacting_bonds": ["H–Cl 1.28 Å, order 0.99"], "dipole_D": 1.26, "symmetry_number": 1}}, "reaction_enthalpy_at_298_K_kJ_mol": {"ωB97M-V": -37.7, "PW6B95-D3(BJ)": -30.8, "PBE0-D3(BJ)": -30.1, "r²SCAN-D4": -35.9, "CCSD(T)": -39.4, "range": "9.3 kJ/mol, 27% of their mean size", "signs": "agree"}, "of_which_zero_point_kJ_mol": -9.2, "reaction_entropy_at_298_K_J_mol_K": -11.3, "ωB97M-V_reaction_free_energy_at_1_bar_kJ_mol": {"100 °C": -33.1, "200 °C": -31.6, "300 °C": -30.2, "400 °C": -28.9}, "paths": [{"whole_spin": "singlet", "tries": 192, "path": "The lowest found. A lower one may exist.", "stages": [{"saddle_between": "the reactants' complex and the products' complex, by descents in DFT", "imaginary_mode_cm-1": "871i", "enthalpy_over_the_free_reactants_at_298_K_kJ_mol": {"ωB97M-V": -7.3, "PW6B95-D3(BJ)": -1.5, "PBE0-D3(BJ)": -7.7, "r²SCAN-D4": -17.1, "CCSD(T)": -9.4, "range": "15.6 kJ/mol, 181% of their mean size", "signs": "too near zero to tell"}, "of_which_zero_point_kJ_mol": -8.1, "entropy_at_298_K_J_mol_K": -161.2, "parting": ["W–Cl 2.75 Å, order 0.43", "H–O 1.27 Å, order 0.34"], "forming": ["W–O 2.00 Å, order 0.75", "H–Cl 1.50 Å, order 0.59"], "charge_on_the_first_reactants_atoms_e": -0.12, "structure_Å": "W 0.00 0.00 0.00; Cl -0.77 2.17 0.23; Cl -1.62 -0.70 1.41; Cl -1.75 0.02 -2.12; Cl 0.37 -2.13 -0.73; O 1.34 0.17 0.97; C 1.68 1.73 -1.93; H 1.16 2.68 -1.71; H 2.55 1.62 -1.26; H 2.01 1.71 -2.98; O 0.79 0.64 -1.72; H -0.34 0.50 -2.30"}], "lowest_complexes_found": [{"what": "the reactants' complex", "enthalpy_over_the_free_reactants_at_298_K_kJ_mol": {"ωB97M-V": -75.6, "PW6B95-D3(BJ)": -69.4, "PBE0-D3(BJ)": -67.2, "r²SCAN-D4": -69.5, "range": "8.4 kJ/mol, 12% of their mean size", "signs": "agree"}, "entropy_at_298_K_J_mol_K": -144.4, "parting": ["W–Cl 2.32 Å, order 1.01", "H–O 0.97 Å, order 0.94"], "forming": ["W–O 2.38 Å, order 0.26", "H–Cl 2.58 Å, order 0.00"], "charge_on_the_first_reactants_atoms_e": -0.17}]}], "rates": {"°C": [100, 200, 300, 400], "log10_rate_constant_cm3_per_molecule_and_s": {"ωB97M-V": [-13.8, -13.9, -13.9, -13.8], "PW6B95-D3(BJ)": [-14.7, -14.5, -14.4, -14.3], "PBE0-D3(BJ)": [-13.8, -13.8, -13.8, -13.8], "r²SCAN-D4": [-12.5, -12.8, -13.0, -13.1], "CCSD(T)": [-13.5, -13.6, -13.7, -13.7], "range": [2.2, 1.7, 1.4, 1.2]}, "ωB97M-V_log10_chance_per_collision": [-4.4, -4.5, -4.6, -4.6], "ωB97M-V_limited_at_300_°C_by": "a saddle", "ωB97M-V_tunnelling_factor_at_the_highest_saddle": [1.0, 1.0, 1.0, 1.0]}, "run_times": ["search over shapes, conformers and spins, with the learned potential OrbMol-v2, 4 runs (2 to 10 atoms): 10 to 44 s each on 4 vCPUs (AMD EPYC).", "ωB97X-D3(BJ) relaxations and vibrations, and single points in four functionals, in PySCF, 2 runs (6 to 10 atoms): 356 to 707 s each on 8 vCPUs (AMD EPYC).", "ωB97X-D3(BJ) relaxations and vibrations, and single points in four functionals, in PySCF, 2 runs (2 to 6 atoms): 8 to 31 s each on 4 vCPUs (AMD EPYC).", "search for a reaction's path, with the learned potential OrbMol-v2, 2 runs (12 atoms): 139 to 431 s each on 16 vCPUs (AMD EPYC, Intel Xeon).", "ωB97X-D3(BJ) saddle search and vibrations, and single points in four functionals, in PySCF (12 atoms): 2,508 s on 8 vCPUs (AMD EPYC).", "ωB97X-D3(BJ) relaxation of a complex, its vibrations, and single points in four functionals, in PySCF (12 atoms): 989 s on 8 vCPUs (Intel Xeon).", "CCSD(T) in a triple-zeta basis, and MP2 in that and a quadruple-zeta one, in PySCF (12 atoms): 3,075 s on 32 vCPUs (AMD EPYC).", "CCSD(T) in a triple-zeta basis, and MP2 in that and a quadruple-zeta one, in PySCF (6 atoms): 892 s on 8 vCPUs (AMD EPYC).", "CCSD(T) in a triple-zeta basis, and MP2 in that and a quadruple-zeta one, in PySCF, 2 runs (2 to 6 atoms): 4 to 21 s each on 4 vCPUs (AMD EPYC).", "CCSD(T) in a triple-zeta basis, and MP2 in that and a quadruple-zeta one, in PySCF (10 atoms): 1,385 s on 16 vCPUs (Intel Xeon)."]}